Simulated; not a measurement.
{"material": "Pnma YCrO₃(100) on Fm-3m K₂S(110)", "family": "junctions of semiconductors and insulators", "design": {"substrate": "K2S", "film": "YCrO3", "fit": 1}, "method": "One abrupt interface between two stoichiometric slabs in vacuum, at 0 K, with the film strained to the substrate. Indices are on the axes of each space group's standard setting. Each crystal was relaxed beforehand in r²SCAN+rVV10 in VASP. The learned potential PET-MAD ranked its faces and endings, and with D3 chose the arrangement, and but for magnetic metals and some other magnets set the film's thinning and inner displacements and each slab's far face, which DFT holds as they are. r²SCAN+rVV10 in our DFT code (PAW, 480 eV, dipole correction) relaxed up to 6 Å on each side of the interface, and the same atoms of each slab alone, for up to three pairs of endings. The values are those of the pair with the highest work of separation less the cost of its two cuts, which is the potential's less what the bare slabs gain in DFT. Band edges are those of the unstrained bulk crystals in HSE06, plus any spin–orbit shift from r²SCAN in VASP, lined up by the atoms' potentials in each slab's middle, and followed to the interface along any field there.", "check_against_measurements": {"summary": "The valence offsets were compared with published measurements on 103 pairs, whatever face was measured, and the conduction offsets on 40, many of them derived from measured gaps. They were 0.91 and 0.93 eV off (root mean square). Half of the valence offsets were within 0.38 eV, but 19 missed by over 1 eV, and the worst by 3.9 eV. Sorted afterwards, those with a face that is said to be made neutral by a partly filled plane, or with a warning of a field, did no better than predicting no change, and those with a gap of over 6 eV were about 1.2 eV off. The work and the dipole are unchecked. About a fifth of the library was added after this comparison: most of its magnets, ordered alloys and semimetals, every crystal of over 24 atoms, and those with Pr, Nd or a noble gas.", "properties": {"valence offset": {"bar": "missed, with a mean error in a change of 0.92 eV, against a bar of 0.35 and 1.76 for predicting no change", "least_change_taken_as_resolved": "0.95 eV"}, "conduction offset": {"bar": "missed, with a mean error in a change of 0.70 eV, against a bar of 0.35 and 1.42 for predicting no change", "least_change_taken_as_resolved": "0.95 eV"}}}, "known_limit": "Our DFT code often warns that a k-mesh, which is shifted off Γ, lacks the crystal's symmetry. For 107 bulk crystals with that warning, the HSE06 gaps were within 0.1 eV of VASP's. Its effect on the slabs is untested.", "warnings": ["HSE06 can miss a magnet's gap by over 1 eV. It makes those of iron(III)'s and chromium(III)'s oxides too wide, and those of manganese(II)'s compounds too narrow.", "Nothing tests how far the two crystals would react in time, or whether this interface could be grown. Other faces, endings or oxygen contents can give very different values."], "substrate": {"formula": "K2S", "space_group": "Fm-3m", "lattice_lengths_A": [7.365, 7.365, 7.365], "face": "(110)", "cells_in_the_ending": 1, "outer_planes_before_relaxing": "K₂S, K₂S at 2.6 Å", "on_the_relaxed_bare_face": "each element's outermost atom lies at a depth of 0.0 Å for K and 0.2 Å for S", "hse06_gap_eV": 3.36, "r2scan_rvv10_gap_without_spin_orbit_coupling_eV": 2.68, "spin_orbit_coupling_included": false, "bare_ionisation_energy_eV": 4.56, "bare_electron_affinity_eV": 1.2}, "film": {"formula": "YCrO3", "space_group": "Pnma", "lattice_lengths_A": [5.527, 7.524, 5.227], "face": "(100)", "cells_in_the_ending": 1, "outer_planes_before_relaxing": "O₂, YO at 0.8 Å, Cr₂O at 1.2 Å, Y at 1.5 Å", "on_the_relaxed_bare_face": "each element's outermost atom lies at a depth of 0.0 Å for O, 0.6 Å for Y and 1.0 Å for Cr", "space_group_note": "The group is that without the spins. The cell was relaxed in a magnetic order of lower symmetry.", "note": "The lattice lengths are the unstrained crystal's, and the bare levels the strained film's.", "hse06_gap_eV": 4.43, "r2scan_rvv10_gap_without_spin_orbit_coupling_eV": 2.53, "spin_orbit_coupling_included": false, "bare_ionisation_energy_eV": 6.52, "bare_electron_affinity_eV": 2.09}, "fit": "1 cell of YCrO₃(100) on 1 of K₂S(110), with [001] along [1-10], in 38.4 Å² and 91 atoms; the film is strained by −0.4% and −2.1% in the plane and +1.3% along its normal", "values": {"valence_offset_eV": -0.24, "conduction_offset_eV": 0.84, "work_of_separation_J_per_m2": 1.1, "shortest_distance_across_A": 2.52, "interface_dipole_eV": 1.73, "alignment": "straddling (type I), with the lower conduction edge in K₂S and the higher valence edge in K₂S"}, "standard_errors": {}, "definitions": {"valence_offset_eV": "The film's valence edge less the substrate's.", "conduction_offset_eV": "The film's conduction edge less the substrate's.", "work_of_separation_J_per_m2": "The energy to part the interface into two relaxed slabs, with the film still strained.", "shortest_distance_across_A": "The shortest distance between an atom of the substrate and one of the film.", "interface_dipole_eV": "How far joining raises the film's levels against the substrate's, from where a common vacuum level puts them."}, "search": ["the learned potential PET-MAD, with D3's dispersion, relaxed 32 placings, and has a work of separation of 1.24 J/m² for this one", "K₂S ends, before relaxing and in one cell of its face, in K₂S, K₂S at 2.6 Å", "YCrO₃ ends, before relaxing and in one cell of its face, in O₂, YO at 0.8 Å, Cr₂O at 1.2 Å, Y at 1.5 Å", "the potential has no spin, and was given Ga in place of Cr"], "other_endings": [], "bonding": "shortest distance across 2.52 Å (O–K, the film's atom first); contacts within 1.17 times their covalent radii and 0.7 Å of both atoms' shortest: O–K 5.2 per nm² at 2.52 Å, Y–S 2.6 per nm² at 2.79 Å", "magnetism": ["bulk YCrO₃ is antiferromagnetic, with 2.8 µB on Cr, which came lowest from 4 collinear starts in VASP's r²SCAN before it was relaxed, by 7 meV for each magnetic atom; longer and non-collinear orders weren't tried, and the real crystal's may differ", "in our DFT code's spheres, which differ from VASP's, its magnetic atoms nearest the interface have 2.2 µB on Cr, against 2.2 µB on Cr at the bare face; inside the slab they have 2.3 µB on Cr", "YCrO₃'s cells are counted as magnetic ones, and its slab's moments needn't cancel", "YCrO₃'s edges leave out spin–orbit coupling", "with spins started as in the bulk, the joined cell has 0.0 µB, and its parts 0.0"], "moments_of_the_structures_atoms_bohr_magnetons": [0.0, -0.0, -0.0, -0.0, -0.0, 0.0, -0.0, -0.0, 0.0, 0.0, -0.0, 0.0, 0.0, -0.0, -0.0, -0.0, 0.0, -0.0, 0.0, -0.0, -0.0, -0.04, 0.04, -0.0, 0.0, 2.21, -2.21, 0.0, 0.0, -0.0, 0.0, -0.01, 0.01, -0.0, 0.0, -2.28, 2.28, -0.0, 0.0, 0.0, -0.0, -0.01, 0.01, -0.0, 0.0, 2.3, -2.3, 0.0, -0.0, -0.0, 0.0, 0.0, -0.0, -0.0, 0.0, -2.3, 2.3, 0.0, 0.0, 0.0, -0.0, -0.0, 0.0, -0.0, 0.0, 2.29, -2.3, 0.0, -0.0, -0.0, 0.0, 0.0, -0.0, -0.0, -0.0, -2.29, 2.29, -0.0, 0.0, -0.01, 0.01, -0.0, 0.0, -0.0, -0.0, 2.22, -2.22, -0.0, 0.0, -0.04, 0.04], "structure": {"cell_A": [[5.208, 0.0, 0.0], [0.0, 7.365, 0.0], [0.0, 0.0, 50.4]], "symbols": "K K S K K S K K S K K S K K S K K S K K S O O Y O Cr Cr O Y O O O O Y O Cr Cr O Y O O O O Y O Cr Cr O Y O O O O Y O Cr Cr O Y O O O O Y O Cr Cr O Y O O O O Y O Cr Cr O Y O O O O Y O Cr Cr O Y O O", "substrate_atoms": 21, "positions_from_the_learned_potential_A": [[2.6, 1.71, 6.98], [2.6, 5.66, 6.97], [5.2, 7.36, 7.14], [5.2, 5.51, 9.61], [5.2, 1.86, 9.6], [2.6, 3.68, 9.49], [2.6, 1.84, 12.15], [2.6, 5.52, 12.15], [0.0, 0.0, 12.15], [0.0, 5.52, 14.76], [0.0, 1.84, 14.76], [2.6, 3.68, 14.76], [2.6, 1.84, 17.36], [2.6, 5.52, 17.36], [0.0, 0.0, 17.36], [0.02, 5.49, 19.94], [0.03, 1.84, 19.97], [2.62, 3.67, 19.9], [2.65, 1.85, 22.5], [2.64, 5.45, 22.51], [0.11, 7.33, 22.51], [0.29, 5.64, 43.42], [0.28, 1.64, 43.43], [4.73, 3.64, 42.85], [2.57, 7.32, 42.86], [1.9, 1.68, 42.45], [1.9, 5.61, 42.45], [1.74, 3.64, 42.52], [4.66, 7.33, 42.26], [3.59, 5.1, 41.44], [3.59, 2.18, 41.44], [1.05, 5.85, 40.75], [1.05, 1.43, 40.75], [2.17, 3.64, 40.16], [4.07, 7.32, 39.97], [4.62, 1.78, 39.75], [4.62, 5.5, 39.75], [5.17, 3.64, 39.59], [1.93, 7.32, 39.3], [3.04, 5.08, 38.61], [3.04, 2.2, 38.61], [0.43, 5.88, 38.02], [0.42, 1.4, 38.03], [4.54, 3.64, 37.33], [2.6, 7.32, 37.13], [2.03, 1.8, 36.92], [2.03, 5.48, 36.92], [1.47, 3.64, 36.72], [4.73, 7.32, 36.52], [3.64, 5.08, 35.82], [3.64, 2.2, 35.82], [1.04, 5.88, 35.23], [1.04, 1.4, 35.23], [2.13, 3.64, 34.53], [4.08, 7.32, 34.33], [4.64, 1.8, 34.12], [4.64, 5.48, 34.13], [5.2, 3.64, 33.92], [1.94, 7.32, 33.72], [3.03, 5.09, 33.02], [3.03, 2.19, 33.02], [0.43, 5.88, 32.43], [0.42, 1.4, 32.43], [4.54, 3.64, 31.73], [2.6, 7.32, 31.53], [2.03, 1.8, 31.33], [2.03, 5.48, 31.33], [1.47, 3.64, 31.12], [4.73, 7.32, 30.92], [3.64, 5.08, 30.22], [3.64, 2.2, 30.22], [1.03, 5.88, 29.61], [1.03, 1.4, 29.61], [2.13, 3.64, 28.97], [4.1, 7.32, 28.67], [4.65, 1.81, 28.5], [4.65, 5.47, 28.5], [0.0, 3.64, 28.27], [1.91, 7.32, 28.07], [3.01, 5.1, 27.5], [3.0, 2.18, 27.51], [0.45, 5.86, 26.75], [0.45, 1.42, 26.75], [4.6, 3.64, 26.02], [2.39, 7.32, 25.73], [2.13, 1.92, 25.83], [2.13, 5.36, 25.83], [1.45, 3.64, 25.29], [4.62, 7.33, 25.19], [3.7, 5.26, 24.8], [3.7, 2.03, 24.8]], "relaxed_positions_A": [[2.6, 1.71, 6.98], [2.6, 5.66, 6.97], [5.2, 7.36, 7.14], [5.2, 5.51, 9.61], [5.2, 1.86, 9.6], [2.6, 3.68, 9.49], [2.6, 1.84, 12.15], [2.6, 5.52, 12.15], [0.0, 0.0, 12.15], [0.0, 5.52, 14.76], [0.0, 1.84, 14.76], [2.6, 3.68, 14.76], [2.6, 1.84, 17.36], [2.6, 5.52, 17.36], [0.0, 0.0, 17.36], [0.06, 5.51, 19.96], [0.06, 1.83, 19.97], [2.66, 3.67, 19.9], [2.75, 1.87, 22.48], [2.74, 5.45, 22.48], [0.21, 7.34, 22.59], [0.24, 5.64, 43.39], [0.24, 1.65, 43.39], [4.68, 3.64, 42.81], [2.53, 7.33, 42.82], [1.85, 1.68, 42.42], [1.86, 5.61, 42.42], [1.7, 3.64, 42.49], [4.62, 7.33, 42.23], [3.54, 5.1, 41.41], [3.54, 2.18, 41.41], [1.0, 5.85, 40.71], [1.0, 1.43, 40.72], [2.12, 3.64, 40.13], [4.02, 7.33, 39.93], [4.57, 1.78, 39.71], [4.57, 5.5, 39.71], [5.13, 3.64, 39.56], [1.89, 7.33, 39.27], [3.0, 5.08, 38.58], [2.99, 2.2, 38.58], [0.38, 5.88, 37.99], [0.38, 1.4, 37.99], [4.5, 3.64, 37.29], [2.55, 7.33, 37.09], [1.99, 1.8, 36.89], [1.99, 5.48, 36.89], [1.43, 3.64, 36.68], [4.69, 7.33, 36.49], [3.6, 5.09, 35.79], [3.6, 2.2, 35.79], [1.0, 5.88, 35.19], [1.0, 1.4, 35.19], [2.09, 3.64, 34.49], [4.03, 7.32, 34.3], [4.59, 1.8, 34.09], [4.59, 5.48, 34.09], [5.16, 3.64, 33.89], [1.89, 7.33, 33.69], [2.98, 5.09, 32.99], [2.98, 2.2, 32.99], [0.38, 5.88, 32.39], [0.38, 1.4, 32.4], [4.5, 3.64, 31.7], [2.55, 7.33, 31.5], [1.99, 1.8, 31.29], [1.99, 5.48, 31.29], [1.43, 3.64, 31.09], [4.69, 7.33, 30.89], [3.6, 5.09, 30.19], [3.6, 2.2, 30.19], [0.99, 5.87, 29.61], [0.99, 1.41, 29.61], [2.08, 3.64, 28.94], [4.04, 7.33, 28.68], [4.61, 1.8, 28.49], [4.61, 5.48, 28.49], [-0.04, 3.64, 28.26], [1.87, 7.32, 28.08], [2.97, 5.11, 27.46], [2.97, 2.18, 27.46], [0.41, 5.87, 26.81], [0.41, 1.41, 26.8], [4.59, 3.64, 26.03], [2.43, 7.32, 25.83], [2.11, 1.89, 25.81], [2.11, 5.4, 25.81], [1.48, 3.64, 25.35], [4.6, 7.33, 25.26], [3.71, 5.27, 24.8], [3.71, 2.02, 24.8]], "largest_force_eV_per_A": 0.076}, "run_times": ["structure search with the learned potential PET-MAD and D3 (91 atoms): 137 s on 16 vCPUs (AMD EPYC).", "r²SCAN+rVV10 potentials and edges of a bulk crystal in our DFT code, 2 runs (3 to 20 atoms): 11 to 12 s each on 16 vCPUs (AMD EPYC).", "HSE06 band edges of a bulk crystal in our DFT code, 2 runs (3 to 20 atoms): 8 to 19 s each on 16 vCPUs (AMD EPYC).", "r²SCAN+rVV10 relaxation of a slab in our DFT code, 3 runs (21 to 91 atoms): 24 to 721 s each on 16 vCPUs (AMD EPYC, Intel Xeon).", "r²SCAN+rVV10 single point of a slab in our DFT code, 3 runs (21 to 91 atoms): 18 to 296 s each on 16 vCPUs (AMD EPYC, Intel Xeon)."]}